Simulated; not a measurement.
{"formula": "LaCmO2Br2", "space_group": "P4mm", "property": "Bader charges", "method": {"name": "r²SCAN+rVV10, with Bader's analysis of the density", "program": "our DFT code", "known_error": "In our tests on over 100 crystals, our DFT code's and VASP's mean charges of an element differed by 0.01 e in the median, and by about 0.3 e at most, in perchlorates, where our DFT code's match a calculation with all the electrons."}, "notes": ["A Bader charge is not an oxidation state: in a salt it's usually smaller, and in an alloy it also counts how the atoms share the space.", "Our own script averages the atoms' charges, and gives any maximum of the density on a bond between two like atoms of a non-metal or metalloid to those atoms.", "The values leave out spin–orbit coupling.", "The remaining notes are on the crystal's structure and ground state.", "Nearly all the compounds of Cm from which the hull is built are copies of like elements' compounds, so a missing competing phase is likelier than usual.", "The gap in r²SCAN+rVV10 is typically 20 to 30% too narrow, by our tests.", "With spin–orbit coupling a gap in r²SCAN+rVV10 is usually too narrow, so it needn't be nearer the real one than the gap without.", "r²SCAN+rVV10 can choose the wrong magnetic order, or give one to a crystal that really has none."], "caution": "The crystal's structure or ground state is in some doubt; see the notes after the results.", "structure": {"cell": {"a": 4.061, "c": 7.495}, "sites": [["La", "1a", 0, 0, 0], ["Cm", "1b", 0.5, 0.5, 0.3187], ["O", "2c", 0.5, 0, 0.1648], ["Br", "1a", 0, 0, 0.5183], ["Br", "1b", 0.5, 0.5, 0.7986]], "relaxed_in": "r²SCAN+rVV10", "starting_structure": "a guess, made by putting other elements into another crystal's structure, with its cell estimated from like compounds, by learned potentials and a fit to DFT's volumes"}, "values": {"mean_charges_e": {"La": 2.09, "Cm": 2.06, "O": -1.34, "Br": -0.74}, "mean_basin_volumes_Å3": {"La": 18.9, "Cm": 18.3, "O": 12.4, "Br": 30.7}}, "ground_state": {"method": "r²SCAN+rVV10", "program": "our DFT code", "energy_above_hull_meV_per_atom": 9, "magnetic_order": "antiferromagnetic"}, "notes_on_the_results": {"notes": ["The remaining notes are on the crystal's structure and ground state.", "The crystal's relaxation moved far from the starting structure.", "The crystal's strongest bonds, judged by their lengths, formed layers before its relaxation, and now form a three-dimensional network."]}, "run_times": {"this_property": ["Our DFT code, r²SCAN+rVV10 single point with Bader charges (12 atoms, 147 k-points, spin-polarised): 85 s on 4 vCPUs (Intel Xeon)."]}}